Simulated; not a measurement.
{"film": "amorphous In–Ga–Zn oxide (In:Ga:Zn = 1:1:4)", "defect": "an added N₂ molecule", "series": "N₂ molecules in amorphous In–Ga–Zn oxide (In:Ga:Zn = 1:1:4), from site to site", "method": "Plane-wave PAW DFT in our DFT code, at the one k-point (¼, ¼, ¼) and at the film's own fixed lattice. r²SCAN found the structures, with the middle of a smooth cutoff at 330 eV in the searches and then at 540 eV. HSE06, DD-PBE0 and HISS are single points at those structures, at 510 eV. DD-PBE0 has 1/ε∞ = 0.272 of exact exchange, by the film's calculated ε∞, and HISS is a double range-separated hybrid. An even number of electrons was relaxed without spin, and then tested for a lower magnetic state in r²SCAN, but not in the hybrids. \"HSE06, relaxed\" is no single point, but has each structure converged again in HSE06. At each charge DFT relaxed starting structures about the site. Where a first round of those gave a form of the wanted sort, with an even number of electrons, a learned potential proposed more. The lowest form of that sort was taken, which needn't be the lowest in the cell. Where hops were searched, it then settled, step by step, into any lower minimum that it reaches with its charge kept, either over less than 0.2 eV or, if that minimum is no hop away, by a way no higher than its lowest hop. The film wasn't annealed about it. Only whole, neutral N₂ was searched. The first starts lay within about 3.5 Å of the chosen O, and were followed wherever they relaxed to. No dispersion correction was added, which would lower a molecule's energy in the film. Its turning and rattling are treated as harmonic vibrations, which is crude in a wide void. A hop moves the defect by over 1.5 Å, or changes which anions are bonded to each other. It keeps its charge all the way, and in r²SCAN has a barrier back of at least 0.15 eV. Ways on which the charge leaves for a band weren't aimed at, and don't count. A hop may only cross the void that it's in, and leaving that can take several times as much, so the lowest doesn't show how mobile it is. It starts beside its cell's widest void, so the barriers to leaving that are probably higher than those between narrower places. A hop's barrier is r²SCAN's highest saddle over the start, with no zero-point energy or correction for images. Where it has several, those within 0.1 eV of that one were tested too, and some lower ones, as where its prefactor is large. Its rate adds the waiting time over any of them that lengthens the wait by a quarter or more in some method. An untested one may still be the slowest. A rate is along that one way, and counts no time in any minimum but the start. A hop's end may fall further. A single hop may be undone, so these aren't the activation energies of diffusion. Climbing-image nudged elastic bands (NEBs) ran towards the likeliest neighbouring minima. A saddle was sought at each hump, and any that converged was relaxed down both sides, until saddles, or NEBs with no hump, joined the two ends, or a few rounds had run. The lowest hops found are given, with each sort of end in turn. Rates are from harmonic transition-state theory with quantum modes and no thermal expansion, times Skodje and Truhlar's tunnelling factor for a parabolic barrier. A prefactor is one saddle's rate divided by exp(−barrier/kT), so it includes the zero-point energy, which the barrier leaves out. Every method's rate has r²SCAN's prefactor, in which any other mode within 15 cm⁻¹ of zero counts as 15. The modes are the whole cell's, at the lower cutoff. Structures and charges are r²SCAN's. A way that was still unjoined after a few rounds of NEBs was dropped, unless those put it under every joined hop, in which case more were run. In, Ga and Zn count as bonded to O, F or N within 2.65, 2.35 and 2.5 Å, and to Cl within 0.35 more. Two anions are bonded within 2.1 Å, or 2.3 with Cl. A metal's count of O leaves out an added O₂. Its bond to O is broken or made if it passes that length by 0.15 Å on both sides.", "film's_making": "The film is modelled by 6 cubic, periodic and stoichiometric cells of 156 atoms, with no surface and no hydrogen of their own. A learned potential cooled each from a melt, at 10 K/ps from 1,900 to 700 K, at no pressure. 2 more of this film's cells were dropped for beginning to crystallise. r²SCAN relaxed the cells to zero pressure, though a cube keeps a shear stress of about 1 GPa, and aged them: it put a vacancy (neutral, and +2) or a proton at each O, or a hydride beside each metal atom, relaxed, undid that and relaxed again, and kept any form that was over 0.04 eV lower with no O–O or metal–metal bond. A wider search can still find lower ones. A sputtered or ALD film isn't made so, and its structure may differ.", "known_errors": "At 14 sites of seven such defects in two compositions, r²SCAN's search was repeated with about twice the starts and paths. Two, of F and Cl in an O's place, found lower starts and hadn't ended. Of the others' 14 lowest barriers, eight stayed within 0.05 eV, and six fell, by 3 to 23%, so a lower hop is often missed. Converged again in cells four times as large, in r²SCAN at the lower cutoff, 13 barriers moved by 0.06 eV (root mean square; 4% of their mean), and one of them by about 20%. Another, which moves 26 atoms, didn't converge there. At the same structures, 94 r²SCAN barriers, none of them O₂'s, differed in VASP by 0.05 eV (root mean square; 4% of their mean), and the oxide ion's by 9%. Against the RPA at the same structures, 131 barriers of F, Cl, N₂ and the oxide ion differed by 8% in r²SCAN, 4% in HSE06, 5% in DD-PBE0 and 14% in HISS (root mean squares, over their mean of 1.3 eV). These defects' prefactors weren't tested, and nor was the harmonic approximation.", "lab_check": "We know of no measured barrier or rate that is surely this defect's, so these values are unchecked.", "cell": {"atoms": "In12 Ga12 Zn48 O84", "side_Å": 12.51, "film's_density_g/cm³": 5.7}, "site": "cell 6, site 115, an O that was chosen beside its cell's widest void", "charges": [{"charge": "0", "start": {"it_is": "an N₂ molecule", "bonds": ["N–N at 1.097 Å"], "its_anions": [{"atom": "N", "its_metals_(and_how_many_O_each_has)": "Zn at 2.44 Å (3 O)", "Bader_charge_e": -0.06}, {"atom": "N", "its_metals_(and_how_many_O_each_has)": "none", "Bader_charge_e": -0.06}]}, "search": "12 relaxations at neighbouring places, 15 NEBs and 11 saddles, some of which may be the same", "hops": [{"hop": "N₂ moves to another place", "its_move_Å": 2.57, "saddles_on_the_way": 2, "film's_change": {"furthest_move": "N by 3.19 Å", "move_over_0.5_Å": "2 N, 5 O, 4 Zn and 1 Ga", "bonds_broken": "1 In–O, 1 Ga–O and 2 Zn–O", "bonds_made": "3 In–O and 5 Zn–O"}, "saddle": {"its_unstable_mode_moves_most": "O", "bonds": ["N–N at 1.096 Å"], "its_anions": [{"atom": "N", "its_metals_(and_how_many_O_each_has)": "Zn at 2.41 Å (4 O)", "Bader_charge_e": -0.12}, {"atom": "N", "its_metals_(and_how_many_O_each_has)": "none", "Bader_charge_e": -0.01}], "moving_O's_metals": "Ga at 1.76 Å (4 O), Ga at 1.78 Å (4 O)", "atoms_within_3.5_Å_of_the_moving_O_xyz": "O 0.00 0.00 0.00; Ga 1.46 -0.96 0.17; Ga -1.23 1.25 0.28; N -1.07 -1.56 -1.31; O -0.11 2.70 0.23; N -1.42 -0.93 -2.13; O 2.69 0.45 -0.22; O -2.72 1.04 -0.78; In 1.73 2.37 -0.72; O 0.27 0.34 3.00; O 1.62 -2.04 1.66; O 1.94 -2.16 -1.15; O -2.22 1.13 1.92", "imaginary_wavenumber_cm⁻¹": 105}, "end": {"it_is": "an N₂ molecule", "bonds": ["N–N at 1.094 Å"], "its_anions": [{"atom": "N", "its_metals_(and_how_many_O_each_has)": "none", "Bader_charge_e": -0.03}, {"atom": "N", "its_metals_(and_how_many_O_each_has)": "none", "Bader_charge_e": -0.06}]}, "end_over_the_start_eV": {"r²SCAN": 1.24, "HSE06": 1.23, "DD-PBE0": 1.21, "HISS": 1.21, "HSE06, relaxed": 1.23}, "barrier_eV": {"r²SCAN": 1.42, "HSE06": 1.41, "DD-PBE0": 1.39, "HISS": 1.34, "HSE06, relaxed": 1.4}, "barrier's_range_across_methods": {"eV": 0.08, "percent_of_their_mean": 6}, "zero-point_change_eV": 0.05, "rates": {"100 °C": {"prefactor_THz": 0.23, "log10_of_the_rate_per_second": {"r²SCAN": -7.8, "HSE06": -7.6, "DD-PBE0": -7.3, "HISS": -6.7, "HSE06, relaxed": -7.6}, "range_in_decades": 1.1}, "250 °C": {"prefactor_THz": 0.3, "log10_of_the_rate_per_second": {"r²SCAN": -2.2, "HSE06": -2.1, "DD-PBE0": -1.9, "HISS": -1.4, "HSE06, relaxed": -2.0}, "range_in_decades": 0.8}, "400 °C": {"prefactor_THz": 0.33, "log10_of_the_rate_per_second": {"r²SCAN": 0.9, "HSE06": 1.0, "DD-PBE0": 1.1, "HISS": 1.5, "HSE06, relaxed": 1.0}, "range_in_decades": 0.6}}, "notes": ["Much of the cell rearranges on the way, so its barrier and prefactor may depend strongly on the cell's size."]}], "barriers_of_the_other_hops_that_were_found,_in_r²SCAN_at_the_lower_cutoff_eV": [1.88, 2.02, 2.17, 2.42]}], "note_on_the_runs": "A run of rough relaxations has up to four, with the time of all and the steps of the longest.", "run_times": ["rough r²SCAN relaxations of a search, in our DFT code, 3 runs (158 atoms): 619 to 763 s each on 4 vCPUs (AMD EPYC, Intel Xeon).", "rough r²SCAN bands, with their saddles and descents, in our DFT code, 15 runs (158 atoms): 217 to 3,816 s each on 4 vCPUs (AMD EPYC, AMD EPYC 9755, Intel Xeon).", "r²SCAN saddle search and single point, in our DFT code (158 atoms): 337 s on 8 vCPUs (AMD EPYC).", "single points in HSE06, DD-PBE0, HISS, with the search for lower states, in our DFT code, 2 runs (158 atoms): 537 to 1,688 s each on 16 vCPUs (AMD EPYC, Intel Xeon).", "HSE06 saddle search and single point, in our DFT code (158 atoms): 1,760 s on 16 vCPUs (Intel Xeon).", "r²SCAN relaxation and single point, in our DFT code (158 atoms): 242 s on 8 vCPUs (Intel Xeon).", "HSE06 relaxation and single point, in our DFT code (158 atoms): 471 s on 16 vCPUs (Intel Xeon).", "the whole cell's rough r²SCAN force constants, by finite differences, in our DFT code (158 atoms): 182 s on one H100.", "the whole cell's rough r²SCAN force constants, by finite differences, in our DFT code (158 atoms): 12,699 s on 4 vCPUs (AMD EPYC 9755)."]}